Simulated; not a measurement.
{"material": "R-3 ZnTiO₃(0001) on P-3m1 ZrS₂(0001)", "family": "junctions of semiconductors and insulators", "design": {"substrate": "ZrS2", "film": "ZnTiO3", "fit": 1}, "method": "One abrupt interface between two stoichiometric slabs in vacuum, at 0 K, with the film strained to the substrate. Indices are on the axes of each space group's standard setting. Each crystal was relaxed beforehand in r²SCAN+rVV10 in VASP. The learned potential PET-MAD ranked its faces and endings, and with D3 chose the arrangement, and but for magnetic metals and some other magnets set the film's thinning and inner displacements and each slab's far face, which DFT holds as they are. r²SCAN+rVV10 in our DFT code (PAW, 480 eV, dipole correction) relaxed up to 6 Å on each side of the interface, and the same atoms of each slab alone, for up to three pairs of endings. The values are those of the pair with the highest work of separation less the cost of its two cuts, which is the potential's less what the bare slabs gain in DFT. Band edges are those of the unstrained bulk crystals in HSE06, plus any spin–orbit shift from r²SCAN in VASP, lined up by the atoms' potentials in each slab's middle, and followed to the interface along any field there.", "check_against_measurements": {"summary": "The valence offsets were compared with published measurements on 103 pairs, whatever face was measured, and the conduction offsets on 40, many of them derived from measured gaps. They were 0.91 and 0.93 eV off (root mean square). Half of the valence offsets were within 0.38 eV, but 19 missed by over 1 eV, and the worst by 3.9 eV. Sorted afterwards, those with a face that is said to be made neutral by a partly filled plane, or with a warning of a field, did no better than predicting no change, and those with a gap of over 6 eV were about 1.2 eV off. The work and the dipole are unchecked. About a fifth of the library was added after this comparison: most of its magnets, ordered alloys and semimetals, every crystal of over 24 atoms, and those with Pr, Nd or a noble gas.", "properties": {"valence offset": {"bar": "missed, with a mean error in a change of 0.92 eV, against a bar of 0.35 and 1.76 for predicting no change", "least_change_taken_as_resolved": "0.95 eV"}, "conduction offset": {"bar": "missed, with a mean error in a change of 0.70 eV, against a bar of 0.35 and 1.42 for predicting no change", "least_change_taken_as_resolved": "0.95 eV"}}}, "known_limit": "Our DFT code often warns that a k-mesh, which is shifted off Γ, lacks the crystal's symmetry. For 107 bulk crystals with that warning, the HSE06 gaps were within 0.1 eV of VASP's. Its effect on the slabs is untested.", "warnings": ["Nothing tests how far the two crystals would react in time, or whether this interface could be grown. Other faces, endings or oxygen contents can give very different values."], "substrate": {"formula": "ZrS2", "space_group": "P-3m1", "lattice_lengths_A": [3.678, 3.678, 5.856], "face": "(0001)", "cells_in_the_ending": 1, "outer_planes_before_relaxing": "S, Zr at 1.4 Å, S at 2.9 Å", "on_the_relaxed_bare_face": "each element's outermost atom lies at a depth of 0.0 Å for S and 1.4 Å for Zr", "hse06_gap_eV": 1.67, "r2scan_rvv10_gap_without_spin_orbit_coupling_eV": 1.17, "spin_orbit_coupling_included": true, "bare_ionisation_energy_eV": 6.84, "bare_electron_affinity_eV": 5.17}, "film": {"formula": "ZnTiO3", "space_group": "R-3", "lattice_lengths_A": [5.069, 5.069, 13.822], "face": "(0001)", "cells_in_the_ending": 1, "outer_planes_before_relaxing": "Zn, O₃ at 0.8 Å, Ti at 1.6 Å, Ti at 2.2 Å", "on_the_relaxed_bare_face": "each element's outermost atom lies at a depth of 0.0 Å for Zn, 0.4 Å for O and 1.3 Å for Ti", "note": "The lattice lengths are the unstrained crystal's, and the bare levels the strained film's.", "hse06_gap_eV": 4.76, "r2scan_rvv10_gap_without_spin_orbit_coupling_eV": 3.45, "spin_orbit_coupling_included": true, "bare_ionisation_energy_eV": 6.9, "bare_electron_affinity_eV": 2.13}, "fit": "4 cells of ZnTiO₃(0001) on 7 of ZrS₂(0001), with [11-20] along [5-4-10], in 82.0 Å² and 244 atoms; the film is strained by −4.0% and −4.0% in the plane and +3.8% along its normal", "values": {"valence_offset_eV": 0.41, "conduction_offset_eV": 3.5, "work_of_separation_J_per_m2": 0.49, "shortest_distance_across_A": 2.51, "interface_dipole_eV": 0.46, "alignment": "staggered (type II), with the lower conduction edge in ZrS₂ and the higher valence edge in ZnTiO₃"}, "standard_errors": {}, "definitions": {"valence_offset_eV": "The film's valence edge less the substrate's.", "conduction_offset_eV": "The film's conduction edge less the substrate's.", "work_of_separation_J_per_m2": "The energy to part the interface into two relaxed slabs, with the film still strained.", "shortest_distance_across_A": "The shortest distance between an atom of the substrate and one of the film.", "interface_dipole_eV": "How far joining raises the film's levels against the substrate's, from where a common vacuum level puts them."}, "search": ["the learned potential PET-MAD, with D3's dispersion, relaxed 32 placings, and has a work of separation of 0.74 J/m² for this one", "ZrS₂ ends, before relaxing and in one cell of its face, in S, Zr at 1.4 Å, S at 2.9 Å", "ZnTiO₃ ends, before relaxing and in one cell of its face, in Zn, O₃ at 0.8 Å, Ti at 1.6 Å, Ti at 2.2 Å"], "other_endings": [], "bonding": "shortest distance across 2.51 Å (Zn–S, the film's atom first); contacts within 1.17 times their covalent radii and 0.7 Å of both atoms' shortest: Zn–S 3.7 per nm² at 2.51–2.53 Å", "structure": {"cell_A": [[-1.839, 9.555, 0.0], [-7.356, -6.37, 0.0], [0.0, 0.0, 53.76]], "symbols": "S Zr S S Zr S S Zr S S Zr S S Zr S S Zr S S Zr S S Zr S S Zr S S Zr S S Zr S S Zr S S Zr S S Zr S S Zr S S Zr S S Zr S S Zr S S Zr S S Zr S S Zr S S Zr S S Zr S S Zr S S Zr S S Zr S S Zr S S Zr S Zn O O O Ti Ti O O O Zn Zn O O O Ti Ti O O O Zn Zn O O O Ti Ti O O O Zn Zn O O O Ti Ti O O O Zn Zn O O O Ti Ti O O O Zn Zn O O O Ti Ti O O O Zn Zn O O O Ti Ti O O O Zn Zn O O O Ti Ti O O O Zn Zn O O O Ti Ti O O O Zn Zn O O O Ti Ti O O O Zn Zn O O O Ti Ti O O O Zn Zn O O O Ti Ti O O O Zn Zn O O O Ti Ti O O O Zn Zn O O O Ti Ti O O O Zn Zn O O O Ti Ti O O O Zn Zn O O O Ti Ti O O O Zn", "substrate_atoms": 84, "positions_from_the_learned_potential_A": [[-3.68, -2.13, 6.77], [-5.52, -3.2, 8.21], [-5.52, -1.07, 9.64], [-3.68, -2.12, 12.56], [-5.52, -3.19, 14.0], [-5.52, -1.06, 15.44], [-3.68, -2.12, 18.42], [-5.52, -3.19, 19.86], [-5.52, -1.06, 21.3], [-3.64, -2.11, 24.2], [-5.47, -3.16, 25.61], [-5.5, -1.06, 27.06], [-5.52, 1.05, 6.77], [-7.36, -0.01, 8.21], [-7.36, 2.12, 9.64], [-5.52, 1.06, 12.56], [-7.36, -0.0, 14.0], [-7.36, 2.12, 15.44], [-5.52, 1.06, 18.42], [-7.36, -0.0, 19.86], [-7.36, 2.12, 21.3], [-5.53, 1.09, 24.2], [-7.35, -0.04, 25.61], [-7.35, 2.08, 27.12], [-1.84, 1.05, 6.77], [-3.68, -0.01, 8.21], [-3.68, 2.12, 9.64], [-1.84, 1.06, 12.56], [-3.68, -0.0, 14.0], [-3.68, 2.12, 15.44], [-1.84, 1.06, 18.42], [-3.68, -0.0, 19.86], [-3.68, 2.12, 21.3], [-1.8, 1.07, 24.24], [-3.71, 0.03, 25.6], [-3.67, 2.12, 27.11], [-3.68, 4.24, 6.77], [-5.52, 3.17, 8.21], [-5.52, 5.3, 9.64], [-3.68, 4.25, 12.56], [-5.52, 3.19, 14.0], [-5.52, 5.31, 15.44], [-3.68, 4.25, 18.42], [-5.52, 3.19, 19.86], [-5.52, 5.31, 21.3], [-3.67, 4.25, 24.23], [-5.49, 3.19, 25.68], [-5.51, 5.32, 27.11], [-7.36, 4.24, 6.77], [-1.84, 9.54, 8.21], [-7.36, -4.25, 9.64], [-7.36, 4.25, 12.56], [0.0, 0.0, 14.0], [-7.36, -4.25, 15.44], [-7.36, 4.25, 18.42], [0.0, 0.0, 19.86], [-7.36, -4.25, 21.3], [-7.35, 4.22, 24.24], [-9.18, 3.19, 25.66], [-7.3, -4.22, 27.12], [-7.36, -2.13, 6.77], [-1.84, 3.17, 8.21], [-1.84, 5.3, 9.64], [-7.36, -2.12, 12.56], [-1.84, 3.19, 14.0], [-1.84, 5.31, 15.44], [-7.36, -2.12, 18.42], [-1.84, 3.19, 19.86], [-1.84, 5.31, 21.3], [-7.35, -2.15, 24.2], [-1.84, 3.2, 25.68], [-1.83, 5.31, 27.11], [-1.84, 7.42, 6.77], [-3.68, 6.36, 8.21], [-1.84, -1.07, 9.64], [-1.84, 7.43, 12.56], [-3.68, 6.37, 14.0], [-1.84, -1.06, 15.44], [-1.84, 7.43, 18.42], [-3.68, 6.37, 19.86], [-1.84, -1.06, 21.3], [-1.85, 7.45, 24.24], [-3.67, 6.35, 25.68], [-1.87, -1.03, 27.11], [-6.39, -3.7, 46.99], [-1.39, 0.7, 46.64], [-3.23, 2.5, 46.64], [-0.76, 3.2, 46.64], [-8.23, -1.58, 45.74], [-1.79, 2.13, 45.28], [-1.22, 6.26, 44.37], [-6.78, -2.02, 44.37], [-1.98, 3.75, 44.37], [-6.39, -3.71, 43.4], [-8.23, -1.58, 42.81], [-3.28, 2.8, 41.85], [-7.82, -3.28, 41.85], [-1.63, 0.51, 41.85], [-1.79, 2.13, 40.99], [-6.39, -3.71, 40.45], [-2.14, 3.59, 39.59], [-0.36, 1.71, 39.58], [-2.88, 1.1, 39.58], [-8.23, -1.58, 38.64], [-1.79, 2.13, 38.02], [-7.88, -3.04, 37.07], [-2.31, 5.21, 37.07], [-7.14, -0.55, 37.07], [-6.39, -3.7, 36.21], [-8.23, -1.58, 35.67], [-6.74, -2.25, 34.8], [-2.2, 3.83, 34.8], [-8.4, 0.04, 34.8], [-1.8, 2.14, 33.83], [-6.39, -3.69, 33.2], [-1.44, 0.68, 32.35], [-3.26, 2.56, 32.28], [-0.71, 3.19, 32.31], [-8.22, -1.59, 31.34], [-1.81, 2.12, 30.93], [-1.23, 6.27, 30.04], [-6.77, -2.01, 30.03], [-1.94, 3.71, 30.01], [-6.43, -3.73, 29.34], [-7.31, 1.07, 46.99], [-2.31, 5.48, 46.64], [-4.15, 7.28, 46.64], [-1.68, 7.98, 46.64], [-9.15, 3.2, 45.74], [-2.71, 6.91, 45.28], [-0.3, 1.49, 44.37], [-7.7, 2.76, 44.37], [-2.9, 8.53, 44.37], [-7.31, 1.07, 43.4], [-9.15, 3.2, 42.81], [-2.36, -1.98, 41.85], [-8.74, 1.5, 41.85], [-2.55, 5.29, 41.85], [-2.71, 6.91, 40.99], [-7.31, 1.07, 40.45], [-3.06, 8.37, 39.59], [-1.28, 6.49, 39.58], [-3.8, 5.88, 39.58], [-9.15, 3.2, 38.64], [-2.71, 6.91, 38.02], [-8.8, 1.74, 37.07], [-1.39, 0.43, 37.07], [-6.23, -5.33, 37.07], [-7.31, 1.07, 36.21], [-9.15, 3.2, 35.67], [-7.66, 2.53, 34.8], [-1.28, -0.94, 34.8], [-7.48, -4.74, 34.8], [-2.71, 6.91, 33.83], [-7.3, 1.07, 33.2], [-2.35, 5.43, 32.29], [-4.17, 7.32, 32.31], [-1.63, 7.94, 32.35], [-9.15, 3.2, 31.43], [-2.7, 6.91, 30.93], [-0.32, 1.46, 30.13], [-7.71, 2.79, 30.13], [-2.87, 8.53, 30.13], [-7.32, 1.12, 29.34], [-3.63, 4.26, 46.99], [-5.98, 2.3, 46.64], [-7.83, 4.09, 46.64], [-5.35, 4.79, 46.64], [-5.47, 6.38, 45.74], [-6.39, 3.73, 45.28], [-3.98, -1.7, 44.37], [-4.02, 5.95, 44.37], [-6.57, 5.34, 44.37], [-3.63, 4.26, 43.4], [-5.47, 6.38, 42.81], [-6.04, -5.16, 41.85], [-5.07, 4.68, 41.85], [-6.23, 2.1, 41.85], [-6.39, 3.73, 40.99], [-3.63, 4.26, 40.45], [-6.74, 5.18, 39.59], [-4.96, 3.3, 39.58], [-7.48, 2.7, 39.58], [-5.47, 6.38, 38.64], [-6.39, 3.73, 38.02], [-5.12, 4.93, 37.07], [-5.07, -2.75, 37.07], [-2.55, -2.14, 37.07], [-3.63, 4.26, 36.21], [-5.47, 6.38, 35.67], [-3.98, 5.71, 34.8], [-4.96, -4.13, 34.8], [-3.8, -1.55, 34.8], [-6.39, 3.73, 33.83], [-3.64, 4.26, 33.2], [-6.02, 2.26, 32.31], [-7.83, 4.15, 32.35], [-5.29, 4.79, 32.28], [-5.47, 6.4, 31.34], [-6.4, 3.75, 30.93], [-4.0, -1.69, 30.04], [-4.01, 6.0, 30.01], [-6.58, 5.34, 30.04], [-3.63, 4.26, 29.45], [-2.71, -0.52, 46.99], [-5.06, -2.48, 46.64], [-6.91, -0.69, 46.64], [-4.43, 0.02, 46.64], [-4.55, 1.6, 45.74], [-5.47, -1.05, 45.28], [-4.9, 3.08, 44.37], [-3.1, 1.17, 44.37], [-5.66, 0.56, 44.37], [-2.71, -0.52, 43.4], [-4.55, 1.6, 42.81], [-6.96, -0.38, 41.85], [-4.15, -0.1, 41.85], [-5.31, -2.67, 41.85], [-5.47, -1.05, 40.99], [-2.71, -0.52, 40.45], [-5.82, 0.4, 39.59], [-4.04, -1.47, 39.58], [-6.56, -2.08, 39.58], [-4.55, 1.6, 38.64], [-5.47, -1.05, 38.02], [-4.2, 0.15, 37.07], [-5.99, 2.03, 37.07], [-3.47, 2.63, 37.07], [-2.71, -0.52, 36.21], [-4.55, 1.6, 35.67], [-3.06, 0.93, 34.8], [-5.88, 0.65, 34.8], [-4.72, 3.23, 34.8], [-5.47, -1.05, 33.82], [-2.73, -0.53, 33.2], [-5.1, -2.51, 32.29], [-6.92, -0.64, 32.29], [-4.39, 0.0, 32.29], [-4.57, 1.6, 31.34], [-5.48, -1.05, 30.89], [-4.95, 3.07, 30.01], [-3.09, 1.16, 30.04], [-5.66, 0.55, 30.03], [-2.67, -0.54, 29.34]], "relaxed_positions_A": [[-3.68, -2.13, 6.77], [-5.52, -3.2, 8.21], [-5.52, -1.07, 9.64], [-3.68, -2.12, 12.56], [-5.52, -3.19, 14.0], [-5.52, -1.06, 15.44], [-3.68, -2.12, 18.42], [-5.52, -3.19, 19.86], [-5.52, -1.06, 21.3], [-3.63, -2.12, 24.23], [-5.47, -3.17, 25.64], [-5.5, -1.06, 27.08], [-5.52, 1.05, 6.77], [-7.36, -0.01, 8.21], [-7.36, 2.12, 9.64], [-5.52, 1.06, 12.56], [-7.36, 0.0, 14.0], [-7.36, 2.12, 15.44], [-5.52, 1.06, 18.42], [-7.36, 0.0, 19.86], [-7.36, 2.12, 21.3], [-5.52, 1.09, 24.23], [-7.34, -0.03, 25.64], [-7.34, 2.08, 27.14], [-1.84, 1.05, 6.77], [-3.68, -0.01, 8.21], [-3.68, 2.12, 9.64], [-1.84, 1.06, 12.56], [-3.68, 0.0, 14.0], [-3.68, 2.12, 15.44], [-1.84, 1.06, 18.42], [-3.68, 0.0, 19.86], [-3.68, 2.12, 21.3], [-1.79, 1.08, 24.27], [-3.69, 0.02, 25.64], [-3.67, 2.1, 27.14], [-3.68, 4.24, 6.77], [-5.52, 3.17, 8.21], [-5.52, 5.3, 9.64], [-3.68, 4.25, 12.56], [-5.52, 3.19, 14.0], [-5.52, 5.31, 15.44], [-3.68, 4.25, 18.42], [-5.52, 3.19, 19.86], [-5.52, 5.31, 21.3], [-3.66, 4.25, 24.28], [-5.48, 3.2, 25.73], [-5.51, 5.33, 27.14], [-7.36, 4.24, 6.77], [-1.84, 9.54, 8.21], [-7.36, -4.25, 9.64], [-7.36, 4.25, 12.56], [0.0, 0.0, 14.0], [-7.36, -4.25, 15.44], [-7.36, 4.25, 18.42], [0.0, 0.0, 19.86], [-7.36, -4.25, 21.3], [-7.34, 4.22, 24.27], [-9.18, 3.19, 25.71], [-7.3, -4.22, 27.14], [-7.36, -2.13, 6.77], [-1.84, 3.17, 8.21], [-1.84, 5.3, 9.64], [-7.36, -2.12, 12.56], [-1.84, 3.19, 14.0], [-1.84, 5.31, 15.44], [-7.36, -2.12, 18.42], [-1.84, 3.19, 19.86], [-1.84, 5.31, 21.3], [-7.36, -2.15, 24.23], [-1.84, 3.2, 25.74], [-1.8, 5.31, 27.14], [-1.84, 7.42, 6.77], [-3.68, 6.36, 8.21], [-1.84, -1.07, 9.64], [-1.84, 7.43, 12.56], [-3.68, 6.37, 14.0], [-1.84, -1.06, 15.44], [-1.84, 7.43, 18.42], [-3.68, 6.37, 19.86], [-1.84, -1.06, 21.3], [-1.85, 7.45, 24.27], [-3.66, 6.35, 25.73], [-1.86, -1.03, 27.14], [-6.39, -3.71, 46.98], [-1.39, 0.7, 46.63], [-3.24, 2.5, 46.63], [-0.76, 3.2, 46.63], [-8.23, -1.58, 45.73], [-1.8, 2.13, 45.27], [-1.23, 6.26, 44.36], [-6.78, -2.02, 44.36], [-1.98, 3.75, 44.36], [-6.39, -3.71, 43.39], [-8.23, -1.58, 42.8], [-3.29, 2.8, 41.84], [-7.83, -3.28, 41.84], [-1.63, 0.51, 41.84], [-1.8, 2.13, 40.98], [-6.39, -3.71, 40.44], [-2.15, 3.59, 39.58], [-0.36, 1.71, 39.57], [-2.88, 1.1, 39.57], [-8.23, -1.58, 38.63], [-1.8, 2.13, 38.01], [-7.88, -3.04, 37.06], [-2.31, 5.21, 37.06], [-7.15, -0.55, 37.06], [-6.39, -3.71, 36.2], [-8.23, -1.58, 35.66], [-6.75, -2.25, 34.8], [-2.2, 3.83, 34.79], [-8.4, 0.04, 34.79], [-1.8, 2.13, 33.85], [-6.4, -3.69, 33.24], [-1.46, 0.67, 32.33], [-3.27, 2.58, 32.25], [-0.7, 3.18, 32.29], [-8.22, -1.59, 31.35], [-1.81, 2.12, 30.92], [-1.25, 6.25, 30.01], [-6.78, -1.98, 29.99], [-1.91, 3.7, 29.98], [-6.43, -3.72, 29.46], [-7.31, 1.07, 46.98], [-2.31, 5.48, 46.63], [-4.16, 7.28, 46.63], [-1.68, 7.98, 46.63], [-9.15, 3.2, 45.73], [-2.72, 6.91, 45.27], [-0.31, 1.49, 44.36], [-7.7, 2.76, 44.36], [-2.9, 8.53, 44.36], [-7.31, 1.07, 43.39], [-9.15, 3.19, 42.8], [-2.37, -1.98, 41.84], [-8.75, 1.5, 41.84], [-2.55, 5.29, 41.84], [-2.72, 6.91, 40.98], [-7.31, 1.07, 40.44], [-3.07, 8.37, 39.58], [-1.28, 6.49, 39.57], [-3.8, 5.88, 39.57], [-9.15, 3.2, 38.63], [-2.72, 6.91, 38.01], [-8.8, 1.74, 37.06], [-1.39, 0.43, 37.06], [-6.23, -5.33, 37.06], [-7.31, 1.07, 36.2], [-9.15, 3.2, 35.66], [-7.66, 2.53, 34.8], [-1.28, -0.94, 34.79], [-7.48, -4.74, 34.79], [-2.72, 6.91, 33.85], [-7.3, 1.06, 33.24], [-2.37, 5.42, 32.25], [-4.17, 7.33, 32.28], [-1.62, 7.94, 32.33], [-9.15, 3.2, 31.44], [-2.7, 6.91, 30.92], [-0.34, 1.44, 30.1], [-7.72, 2.81, 30.1], [-2.84, 8.52, 30.09], [-7.31, 1.11, 29.46], [-3.63, 4.26, 46.98], [-5.99, 2.3, 46.63], [-7.83, 4.09, 46.63], [-5.36, 4.79, 46.63], [-5.47, 6.38, 45.73], [-6.39, 3.73, 45.27], [-3.98, -1.7, 44.36], [-4.02, 5.94, 44.36], [-6.58, 5.34, 44.36], [-3.64, 4.26, 43.39], [-5.47, 6.38, 42.8], [-6.04, -5.16, 41.84], [-5.07, 4.68, 41.84], [-6.23, 2.1, 41.84], [-6.39, 3.73, 40.98], [-3.64, 4.26, 40.44], [-6.75, 5.18, 39.58], [-4.96, 3.3, 39.57], [-7.48, 2.7, 39.57], [-5.48, 6.38, 38.63], [-6.39, 3.73, 38.01], [-5.12, 4.93, 37.06], [-5.07, -2.75, 37.06], [-2.55, -2.14, 37.06], [-3.64, 4.26, 36.2], [-5.48, 6.38, 35.66], [-3.99, 5.71, 34.8], [-4.96, -4.13, 34.79], [-3.8, -1.55, 34.79], [-6.4, 3.73, 33.85], [-3.64, 4.26, 33.24], [-6.03, 2.26, 32.28], [-7.83, 4.16, 32.33], [-5.27, 4.78, 32.25], [-5.47, 6.4, 31.35], [-6.4, 3.74, 30.92], [-4.02, -1.72, 30.0], [-4.02, 6.03, 29.98], [-6.56, 5.33, 30.01], [-3.64, 4.26, 29.67], [-2.72, -0.52, 46.98], [-5.07, -2.48, 46.63], [-6.91, -0.69, 46.63], [-4.44, 0.01, 46.63], [-4.55, 1.6, 45.73], [-5.47, -1.05, 45.27], [-4.9, 3.08, 44.36], [-3.1, 1.17, 44.36], [-5.66, 0.56, 44.36], [-2.72, -0.52, 43.39], [-4.56, 1.6, 42.8], [-6.96, -0.38, 41.84], [-4.15, -0.1, 41.84], [-5.31, -2.68, 41.84], [-5.48, -1.05, 40.98], [-2.72, -0.52, 40.44], [-5.83, 0.4, 39.58], [-4.04, -1.47, 39.57], [-6.56, -2.08, 39.57], [-4.56, 1.6, 38.63], [-5.47, -1.05, 38.01], [-4.21, 0.15, 37.06], [-5.99, 2.03, 37.06], [-3.47, 2.63, 37.06], [-2.72, -0.52, 36.2], [-4.56, 1.6, 35.66], [-3.07, 0.93, 34.8], [-5.88, 0.65, 34.79], [-4.72, 3.23, 34.79], [-5.48, -1.05, 33.84], [-2.73, -0.53, 33.24], [-5.12, -2.52, 32.27], [-6.92, -0.63, 32.27], [-4.39, -0.01, 32.27], [-4.57, 1.6, 31.35], [-5.48, -1.05, 30.89], [-4.98, 3.04, 29.98], [-3.1, 1.19, 30.02], [-5.62, 0.54, 29.99], [-2.68, -0.54, 29.46]], "largest_force_eV_per_A": 0.025}, "notes_on_the_results": {"warnings": ["In the slab of ZnTiO₃, the elements' potentials have shifted from the bulk's by amounts that differ by 0.42 eV, and their mean places its edges."]}, "run_times": ["structure search with the learned potential PET-MAD and D3 (244 atoms): 580 s on 16 vCPUs (AMD EPYC).", "r²SCAN+rVV10 potentials and edges of a bulk crystal in our DFT code, 2 runs (3 to 10 atoms): 10 to 11 s each on 16 vCPUs (AMD EPYC, Intel Xeon).", "HSE06 band edges of a bulk crystal in our DFT code, 2 runs (3 to 10 atoms): 8 to 10 s each on 16 vCPUs (AMD EPYC).", "r²SCAN+rVV10 relaxation of a slab in our DFT code, 3 runs (84 to 244 atoms): 38 to 680 s each on 16 vCPUs (AMD EPYC).", "r²SCAN+rVV10 single point of a slab in our DFT code (244 atoms): 445 s on 60 vCPUs (Intel Xeon).", "r²SCAN+rVV10 single point of a slab in our DFT code, 2 runs (84 to 160 atoms): 83 to 259 s each on 16 vCPUs (AMD EPYC)."]}